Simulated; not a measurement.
{"series": "Diffusion of Nb in place of Si, with one Si vacancy, along grain boundaries of WSi2 (C11b)", "what_changes": "the boundary", "about": "These values are gathered from the members' own records, and the series may have further members that aren't given here. A pair of members is compared in the methods that have both. The methods disagree on it if two put it in opposite orders, each by more than any stated margin, and it's otherwise too close to tell if one is within that margin. Signs are counted likewise. A percentage is null where the mean size is within the margin. Agreement between methods doesn't show that they're right.", "quantities": [{"quantity": "migration barrier in the easiest direction, in eV", "methods_and_checks": ["r²SCAN forms and saddles in the DFT code, from a learned potential's search, with the other methods as single points on those structures, scaled to their own lattices. They're at 0 K, with one defect in a small periodic cell. Each migration barrier counts from the lowest state in its own cell, so a boundary that binds the mover can have a higher one than the crystal and still carry more. A migration barrier leaves out the cost of forming the defect. Antisites weren't sought beside a guest, while one of the host's own defects stands for any small group that was found with that atom less or more. Too few measurements could be compared to pass or fail our migration barriers in conducting compounds. The mean error of r²SCAN was 1.56 eV for 3 loosely measured activation energies of guests in films of TiN (205% of their size, with all of ours too high). Such measurements disagree widely, and a film may have open gaps between its grains."], "members": [{"member": "(211) twin boundary", "r²SCAN": 3.56, "PBEsol": 3.51, "RPBE": 3.22}, {"member": "(112)[1-10] symmetric tilt boundary", "note": "For Nb in place of Si, with one Si vacancy, at the boundary: its highest hop along [1-10] moves 4 atoms at once, by 7.5 Å in all, in a cell only 9.1 Å wide, so its barrier may depend on that width.", "r²SCAN": 3.13, "PBEsol": 3.07, "RPBE": 2.83}, {"member": "(114)[1-10] symmetric tilt boundary", "r²SCAN": 2.99, "PBEsol": 2.85, "RPBE": 2.65}], "agreement": {"margin": 0.05, "all methods": {"on_each_member's_sign": {"agree": 3, "disagree": 0}, "on_each_pair's_order": {"agree": 3, "disagree": 0}}, "PBEsol against r²SCAN": {"on_each_member's_sign": {"agree": 3, "disagree": 0}, "on_each_pair's_order": {"agree": 3, "disagree": 0}, "mean_difference": -0.0833, "mean_absolute_difference_as_percent_of_the_mean_size": 2.6, "mean_absolute_difference_in_changes_between_members_as_percent_of_their_mean_size": 15.8}, "RPBE against r²SCAN": {"on_each_member's_sign": {"agree": 3, "disagree": 0}, "on_each_pair's_order": {"agree": 3, "disagree": 0}, "mean_difference": -0.327, "mean_absolute_difference_as_percent_of_the_mean_size": 10.1, "mean_absolute_difference_in_changes_between_members_as_percent_of_their_mean_size": 7.0}}}, {"quantity": "segregation energy of the lowest state, in eV (negative where it's bound)", "methods_and_checks": [{"for": ["(211) twin boundary", "(114)[1-10] symmetric tilt boundary"], "about": "r²SCAN forms and saddles in the DFT code, from a learned potential's search, with the other methods as single points on those structures, scaled to their own lattices. They're at 0 K, with one defect in a small periodic cell. Each migration barrier counts from the lowest state in its own cell, so a boundary that binds the mover can have a higher one than the crystal and still carry more. A migration barrier leaves out the cost of forming the defect. Antisites weren't sought beside a guest, while one of the host's own defects stands for any small group that was found with that atom less or more. Too few measurements could be compared to pass or fail our migration barriers in conducting compounds. The mean error of r²SCAN was 1.56 eV for 3 loosely measured activation energies of guests in films of TiN (205% of their size, with all of ours too high). Such measurements disagree widely, and a film may have open gaps between its grains. The perfect crystal's energy, from which a segregation energy counts, is corrected to a cell of 432 sites, by a method's own change there, or else by that of r²SCAN (or RPBE, for RPBE+D4). In MoSi2 and WSi2 a defect's energy can converge slowly with the cell's size. So a weak binding's sign may differ at a lower coverage. "}, {"for": ["(112)[1-10] symmetric tilt boundary"], "about": "r²SCAN forms and saddles in the DFT code, from a learned potential's search, with the other methods as single points on those structures, scaled to their own lattices. They're at 0 K, with one defect in a small periodic cell. Each migration barrier counts from the lowest state in its own cell, so a boundary that binds the mover can have a higher one than the crystal and still carry more. A migration barrier leaves out the cost of forming the defect. Antisites weren't sought beside a guest, while one of the host's own defects stands for any small group that was found with that atom less or more. Too few measurements could be compared to pass or fail our migration barriers in conducting compounds. The mean error of r²SCAN was 1.56 eV for 3 loosely measured activation energies of guests in films of TiN (205% of their size, with all of ours too high). Such measurements disagree widely, and a film may have open gaps between its grains. In MoSi2 and WSi2 a defect's energy can converge slowly with the cell's size. So a weak binding's sign may differ at a lower coverage. For Si sites at this twin the two cells' errors mostly cancel, so the perfect crystal's usual cell is kept. "}], "members": [{"member": "(211) twin boundary", "r²SCAN": -2.51, "PBEsol": -2.41, "RPBE": -2.15}, {"member": "(112)[1-10] symmetric tilt boundary", "note": "For Nb in place of Si, with one Si vacancy, at the boundary: its highest hop along [1-10] moves 4 atoms at once, by 7.5 Å in all, in a cell only 9.1 Å wide, so its barrier may depend on that width.", "r²SCAN": -3.03, "PBEsol": -3.11, "RPBE": -2.77}, {"member": "(114)[1-10] symmetric tilt boundary", "r²SCAN": -3.4, "PBEsol": -3.32, "RPBE": -2.98}], "agreement": {"margin": 0.05, "all methods": {"on_each_member's_sign": {"agree": 3, "disagree": 0}, "on_each_pair's_order": {"agree": 3, "disagree": 0}}, "PBEsol against r²SCAN": {"on_each_member's_sign": {"agree": 3, "disagree": 0}, "on_each_pair's_order": {"agree": 3, "disagree": 0}, "mean_difference": 0.0333, "mean_absolute_difference_as_percent_of_the_mean_size": 2.9, "mean_absolute_difference_in_changes_between_members_as_percent_of_their_mean_size": 20.2}, "RPBE against r²SCAN": {"on_each_member's_sign": {"agree": 3, "disagree": 0}, "on_each_pair's_order": {"agree": 3, "disagree": 0}, "mean_difference": 0.347, "mean_absolute_difference_as_percent_of_the_mean_size": 11.6, "mean_absolute_difference_in_changes_between_members_as_percent_of_their_mean_size": 18.0}}}, {"quantity": "migration barrier in the easiest direction less the perfect crystal's, in eV", "methods_and_checks": ["r²SCAN forms and saddles in the DFT code, from a learned potential's search, with the other methods as single points on those structures, scaled to their own lattices. They're at 0 K, with one defect in a small periodic cell. Each migration barrier counts from the lowest state in its own cell, so a boundary that binds the mover can have a higher one than the crystal and still carry more. A migration barrier leaves out the cost of forming the defect. Antisites weren't sought beside a guest, while one of the host's own defects stands for any small group that was found with that atom less or more. Too few measurements could be compared to pass or fail our migration barriers in conducting compounds. The mean error of r²SCAN was 1.56 eV for 3 loosely measured activation energies of guests in films of TiN (205% of their size, with all of ours too high). Such measurements disagree widely, and a film may have open gaps between its grains."], "members": [{"member": "(211) twin boundary", "r²SCAN": 1.96, "PBEsol": 1.96, "RPBE": 1.75}, {"member": "(112)[1-10] symmetric tilt boundary", "note": "For Nb in place of Si, with one Si vacancy, at the boundary: its highest hop along [1-10] moves 4 atoms at once, by 7.5 Å in all, in a cell only 9.1 Å wide, so its barrier may depend on that width.", "r²SCAN": 1.53, "PBEsol": 1.52, "RPBE": 1.36}, {"member": "(114)[1-10] symmetric tilt boundary", "r²SCAN": 1.4, "PBEsol": 1.29, "RPBE": 1.18}], "agreement": {"margin": 0.05, "all methods": {"on_each_member's_sign": {"agree": 3, "disagree": 0}, "on_each_pair's_order": {"agree": 3, "disagree": 0}}, "PBEsol against r²SCAN": {"on_each_member's_sign": {"agree": 3, "disagree": 0}, "on_each_pair's_order": {"agree": 3, "disagree": 0}, "mean_difference": -0.04, "mean_absolute_difference_as_percent_of_the_mean_size": 2.5, "mean_absolute_difference_in_changes_between_members_as_percent_of_their_mean_size": 19.6}, "RPBE against r²SCAN": {"on_each_member's_sign": {"agree": 3, "disagree": 0}, "on_each_pair's_order": {"agree": 3, "disagree": 0}, "mean_difference": -0.2, "mean_absolute_difference_as_percent_of_the_mean_size": 12.3, "mean_absolute_difference_in_changes_between_members_as_percent_of_their_mean_size": 8.9}}}, {"quantity": "activation energy of that mover's dilute flux in the easiest direction less the perfect crystal's, in eV (with the segregation energy counted)", "methods_and_checks": [{"for": ["(112)[1-10] symmetric tilt boundary"], "about": "r²SCAN forms and saddles in the DFT code, from a learned potential's search, with the other methods as single points on those structures, scaled to their own lattices. They're at 0 K, with one defect in a small periodic cell. Each migration barrier counts from the lowest state in its own cell, so a boundary that binds the mover can have a higher one than the crystal and still carry more. A migration barrier leaves out the cost of forming the defect. Antisites weren't sought beside a guest, while one of the host's own defects stands for any small group that was found with that atom less or more. Too few measurements could be compared to pass or fail our migration barriers in conducting compounds. The mean error of r²SCAN was 1.56 eV for 3 loosely measured activation energies of guests in films of TiN (205% of their size, with all of ours too high). Such measurements disagree widely, and a film may have open gaps between its grains. In MoSi2 and WSi2 a defect's energy can converge slowly with the cell's size. So a weak binding's sign may differ at a lower coverage. For Si sites at this twin the two cells' errors mostly cancel, so the perfect crystal's usual cell is kept. "}, {"for": ["(114)[1-10] symmetric tilt boundary"], "about": "r²SCAN forms and saddles in the DFT code, from a learned potential's search, with the other methods as single points on those structures, scaled to their own lattices. They're at 0 K, with one defect in a small periodic cell. Each migration barrier counts from the lowest state in its own cell, so a boundary that binds the mover can have a higher one than the crystal and still carry more. A migration barrier leaves out the cost of forming the defect. Antisites weren't sought beside a guest, while one of the host's own defects stands for any small group that was found with that atom less or more. Too few measurements could be compared to pass or fail our migration barriers in conducting compounds. The mean error of r²SCAN was 1.56 eV for 3 loosely measured activation energies of guests in films of TiN (205% of their size, with all of ours too high). Such measurements disagree widely, and a film may have open gaps between its grains. The perfect crystal's energy, from which a segregation energy counts, is corrected to a cell of 432 sites, by a method's own change there, or else by that of r²SCAN (or RPBE, for RPBE+D4). In MoSi2 and WSi2 a defect's energy can converge slowly with the cell's size. So a weak binding's sign may differ at a lower coverage. "}], "members": [{"member": "(112)[1-10] symmetric tilt boundary", "note": "For Nb in place of Si, with one Si vacancy, at the boundary: its highest hop along [1-10] moves 4 atoms at once, by 7.5 Å in all, in a cell only 9.1 Å wide, so its barrier may depend on that width.", "r²SCAN": -1.49, "PBEsol": -1.6, "RPBE": -1.41}, {"member": "(114)[1-10] symmetric tilt boundary", "r²SCAN": -2.0, "PBEsol": -2.03, "RPBE": -1.8}], "agreement": {"margin": 0.05, "all methods": {"on_each_member's_sign": {"agree": 2, "disagree": 0}, "on_each_pair's_order": {"agree": 1, "disagree": 0}}, "PBEsol against r²SCAN": {"on_each_member's_sign": {"agree": 2, "disagree": 0}, "on_each_pair's_order": {"agree": 1, "disagree": 0}, "mean_difference": -0.07, "mean_absolute_difference_as_percent_of_the_mean_size": 4.0, "mean_absolute_difference_in_changes_between_members_as_percent_of_their_mean_size": 15.7}, "RPBE against r²SCAN": {"on_each_member's_sign": {"agree": 2, "disagree": 0}, "on_each_pair's_order": {"agree": 1, "disagree": 0}, "mean_difference": 0.14, "mean_absolute_difference_as_percent_of_the_mean_size": 8.0, "mean_absolute_difference_in_changes_between_members_as_percent_of_their_mean_size": 23.5}}}]}